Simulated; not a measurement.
{"property": "how strain changes a point defect's energies", "host": "β-Ga2O3", "formula": "Ga2O3", "defect": "Ti on a site of Ga", "symbol": "Ti_Ga", "method": "Plane-wave PAW DFT, in a supercell of 170 sites with one k-point away from Γ, Gaussian smearing of 0.01 eV and no symmetry, at 0 K and without vibrations, dispersion or spin–orbit coupling. Each charge starts from its own lowest site, structure and spin, which a search of many sites, rebonded shapes and random moves had found in r²SCAN and HSE06, without strain and with an older build. HSE06 relaxed the atoms to 0.005 eV/Å without strain, and to 0.01 at each strain of the series. DD-r²SCAN and r²SCAN each moved the atoms again, without strain. Each method has its own lattice and elastic constants, and its cutoff's middle is 510 eV in HSE06, 570 eV in DD-r²SCAN and 570 eV in r²SCAN. DD-r²SCAN is a dielectric-dependent global hybrid on r²SCAN, whose 26.5% of exact exchange is the inverse of r²SCAN's optical permittivity. G₀W₀ gives only the slope of the host's gap, on r²SCAN's orbitals and lattice and among 4×2×2 k-points, and warned that its gap or screening isn't converged. Each relaxed cell was searched for lower electronic states, with an open shell's net spin held. A strained one starts from the unstrained structure and magnetic order, so another form may come lower under strain. Dipoles come from the stress less the perfect supercell's, averaged over the defect's own symmetry. Charged formation energies have Kumagai and Oba's correction, with r²SCAN's static permittivity and its slope in the strain. Their dipoles take the band edge's own slope, in place of the program's estimated offset.", "known_error": "Against measurements, and as a share of their mean size, HSE06 missed the volumes of 12 dopants in Si, Ge, GaAs and diamond by 20% on average, the pressure shifts of 16 levels in Si, Ge, GaAs and InP by 19%, and the traceless dipoles of 6 defects in Si and diamond by 26%, with every clear sign right. Most of those levels' shifts are largely the band's own. No other host was checked, and so no oxide or nitride.", "definitions": "Strain and stress are positive in tension. The conventional cell's a lies along x and its b in the plane of x and y, and tensors are listed as xx, yy, zz, yz, xz and xy. The elastic dipole is minus the formation energy's slope in the strain, with the atoms' chemical potentials fixed. The relaxation volume is that energy's slope in the pressure, where 1 Å³ is 6.24 meV/GPa. It's the crystal's change of volume at a fixed number of sites. An atom's listed neighbours are only its nearest, and may leave out bonds that are over about a tenth longer. A charged defect's values depend on where its electrons go, and have the Fermi level tied to the valence band's top unless they name the conduction band. Where a strain splits either edge, dipoles and slopes take its mean, while the series takes the highest valence state and the lowest conduction one. Under biaxial strain the crystal is a film on the named plane with a free face, and under uniaxial stress a bar along the named direction with free sides, both by linear elasticity. The values hold only for the printed form and its copies under the host's symmetry. Any form on an unlike site or along an unlike bond wasn't strained, though it can lie close in energy and have slopes of the other sign.", "notes": ["All the methods share a supercell and k-point that needn't have the host's symmetry. Where an unpaired electron has nearly equal orbitals to choose from, that can pick one or turn the dipole."], "host_crystal": {"space_group": "C2/m", "a_b_c_Å": {"HSE06": [12.279, 3.042, 5.808], "DD-r²SCAN": [12.163, 3.017, 5.77], "r²SCAN": [12.256, 3.04, 5.809]}, "β_in_HSE06_degrees": 103.8, "volume_per_atom_Å3": {"HSE06": 10.53, "DD-r²SCAN": 10.28, "r²SCAN": 10.51}, "bulk_modulus_GPa": {"HSE06": 181, "DD-r²SCAN": 197, "r²SCAN": 181}, "elastic_constants_in_HSE06_GPa": {"C11": 246, "C12": 127, "C13": 135, "C15": -19, "C22": 357, "C23": 81, "C25": 14, "C33": 358, "C35": 8, "C44": 52, "C46": 18, "C55": 76, "C66": 99}, "band_gap_eV": {"HSE06": 4.19, "DD-r²SCAN": 5.74, "r²SCAN": 3.02}, "gap_under_pressure_meV_per_GPa": {"HSE06": 46.3, "DD-r²SCAN": 44.7, "r²SCAN": 45.0, "G₀W₀": 53.8}, "dipole_to_add_per_unit_charge_for_the_conduction_band_in_HSE06_eV": [8.4, 7.8, 9.0, 0.0, -0.6, 0.0]}, "states": [{"charge": 1, "net_spin_μB": 0, "structure_in_HSE06": {"point_group_within_0.1_Å": "m", "in_words": "One Ti has 6 O at 1.87 to 2.10 Å, and lies on a site of Ga, which in the perfect crystal has 6 neighbours at a mean 2.00 Å.", "nearest_atoms_Å": ["Ti 0.00 0.00 0.00", "O -0.30 1.47 1.11", "O -0.30 -1.47 1.10", "O 1.91 0.00 0.26", "O -1.88 0.00 -0.70", "O 0.17 1.49 -1.46", "O 0.17 -1.50 -1.46"]}, "Bader_charges_and_volumes_in_HSE06": "Ti +2.45 e and 6.8 Å³; the perfect host's Ga +2.01 e and 7.7 Å³; the perfect host's O -1.34 e and 12.4 Å³", "elastic_dipole_eV": {"HSE06": [0.6, 1.3, 1.8, 0.0, 0.0, 0.0], "DD-r²SCAN": [1.1, 1.8, 2.1, 0.0, 0.1, 0.0], "r²SCAN": [0.7, 1.5, 2.1, 0.0, -0.2, 0.0]}, "relaxation_volume_Å3": {"HSE06": 1.0, "DD-r²SCAN": 1.3, "r²SCAN": 1.2}, "relaxation_volume_with_the_Fermi_level_at_the_conduction_band_Å3": {"HSE06": 8.4, "DD-r²SCAN": 8.5, "r²SCAN": 8.4}, "slopes_of_the_formation_energy": {"meV_per_%_of_biaxial_strain": {"(0 0 1)": {"HSE06": -8, "DD-r²SCAN": -16, "r²SCAN": -9}}, "meV_per_%_of_strain_under_uniaxial_stress": {"[1 0 0]": {"HSE06": 4, "DD-r²SCAN": 1, "r²SCAN": 5}}}}, {"charge": 0, "net_spin_μB": 1, "structure_in_HSE06": {"point_group_within_0.04_Å": "m", "in_words": "One Ti has 6 O at 1.97 to 2.14 Å, and lies on a site of Ga, which in the perfect crystal has 6 neighbours at a mean 2.00 Å. The largest moments, in μB, are 0.87 on Ti.", "nearest_atoms_Å": ["Ti 0.00 0.00 0.00", "O -1.94 0.00 -0.34", "O 0.36 1.58 -1.18", "O 0.36 -1.58 -1.18", "O 1.93 0.00 0.69", "O -0.14 -1.59 1.42", "O -0.14 1.59 1.42"]}, "Bader_charges_and_volumes_in_HSE06": "Ti +2.10 e and 8.0 Å³", "elastic_dipole_eV": {"HSE06": [3.2, 5.3, 3.5, 0.0, 0.0, 0.0], "DD-r²SCAN": [3.8, 6.2, 4.3, 0.0, 0.0, 0.0], "r²SCAN": [3.3, 5.7, 3.5, 0.0, 0.0, 0.0]}, "relaxation_volume_Å3": {"HSE06": 3.4, "DD-r²SCAN": 3.7, "r²SCAN": 3.6}, "slopes_of_the_formation_energy": {"meV_per_%_of_biaxial_strain": {"(0 0 1)": {"HSE06": -64, "DD-r²SCAN": -73, "r²SCAN": -68}}, "meV_per_%_of_strain_under_uniaxial_stress": {"[1 0 0]": {"HSE06": -5, "DD-r²SCAN": -6, "r²SCAN": -5}}}}], "levels": [{"transition": "(+1/0)", "above_the_valence_band_eV": {"HSE06": 3.51, "DD-r²SCAN": 4.06, "r²SCAN": 2.98}, "growth_of_its_distance_from_the_valence_band_meV_per_GPa": {"HSE06": 15, "DD-r²SCAN": 15, "r²SCAN": 15}, "growth_of_its_distance_from_the_conduction_band_meV_per_GPa": {"HSE06": 31, "DD-r²SCAN": 29, "r²SCAN": 30}}], "agreement_of_the_methods": "Each of the defect's volumes and slopes has 3 methods. Of the 7 that aren't close to zero, they agree on every sign, and their range is a median 8% of the largest size. They agree on the order of the charges' volumes.", "series_in_HSE06": {"hydrostatic_pressure": {"volume_change_%": [-1.5, 0.0, 1.5], "pressure_GPa": [2.8, 0.0, -2.63], "band_gap_eV": [4.316, 4.19, 4.065], "charge_+1": {"change_in_formation_energy_meV": [18, 0, -17], "the_same_at_the_conduction_band_meV": [144, 0, -142], "mean_distance_from_Ti_to_its_4_nearest_O_Å": [1.91, 1.915, 1.92]}, "charge_0": {"change_in_formation_energy_meV": [59, 0, -57], "mean_distance_from_Ti_to_its_6_nearest_O_Å": [2.042, 2.051, 2.06]}, "(+1/0)_above_the_valence_band_eV": [3.548, 3.507, 3.466]}, "biaxial_strain_on_(0 0 1)": {"strain_%": [-2.0, -1.0, 0.0, 1.0, 2.0], "stress_GPa": [-7.17, -3.62, 0.0, 3.62, 7.17], "volume_change_per_unit_strain": 1.39, "band_gap_eV": [4.386, 4.293, 4.19, 4.038, 3.861], "rise_of_the_valence_top_beyond_its_mean_slope_meV": [-2, -1, 0, 41, 98], "charge_+1": {"change_in_formation_energy_meV": [13, 7, 0, 34, 84], "the_same_at_the_conduction_band_meV": [209, 110, 0, -119, -246], "mean_distance_from_Ti_to_its_4_nearest_O_Å": [1.909, 1.911, 1.915, 1.92, 1.925]}, "charge_0": {"change_in_formation_energy_meV": [122, 63, 0, -65, -131], "mean_distance_from_Ti_to_its_6_nearest_O_Å": [2.034, 2.042, 2.051, 2.06, 2.069]}, "(+1/0)_above_the_valence_band_eV": [3.616, 3.562, 3.507, 3.409, 3.292]}, "uniaxial_stress_along_[1 0 0]": {"strain_%": [-1.0, 0.0, 1.0], "stress_GPa": [-1.6, 0.0, 1.59], "volume_change_per_unit_strain": 0.39, "band_gap_eV": [4.221, 4.19, 4.157], "charge_+1": {"change_in_formation_energy_meV": [-4, 0, 7], "the_same_at_the_conduction_band_meV": [27, 0, -26], "mean_distance_from_Ti_to_its_4_nearest_O_Å": [1.912, 1.915, 1.919]}, "charge_0": {"change_in_formation_energy_meV": [6, 0, -5], "mean_distance_from_Ti_to_its_6_nearest_O_Å": [2.049, 2.051, 2.053]}, "(+1/0)_above_the_valence_band_eV": [3.516, 3.507, 3.495]}}, "run_times": ["HSE06 relaxation and search for lower states of the perfect supercell, in the DFT code (170 atoms): 29 s on one H200.", "HSE06 relaxation and search for lower states, in the DFT code, 2 runs (170 atoms): 32 to 45 s each on one H200.", "HSE06 relaxations and searches for lower states under strain of the perfect supercell, in the DFT code, 2 runs (170 atoms): 53 to 57 s each on one H200.", "HSE06 relaxations and searches for lower states under strain of the perfect supercell, in the DFT code (170 atoms): 91 s on one H100.", "HSE06 relaxations and searches for lower states under strain, in the DFT code, 2 runs (170 atoms): 198 to 263 s each on one H200.", "DD-r²SCAN relaxation and search for lower states of the perfect supercell, in the DFT code (170 atoms): 42 s on one H200.", "DD-r²SCAN relaxation and search for lower states, in the DFT code, 2 runs (170 atoms): 55 to 62 s each on one H200.", "r²SCAN relaxation and search for lower states of the perfect supercell, in the DFT code (170 atoms): 139 s on 8 vCPUs (AMD EPYC).", "r²SCAN relaxation and search for lower states, in the DFT code, 2 runs (170 atoms): 412 to 450 s each on 8 vCPUs (AMD EPYC, Intel Xeon)."]}